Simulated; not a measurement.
{"subject": "Diffusion of B as an interstitial along the (101) twin boundary of TiSi2 (C54)", "series": ["Interstitials diffusing along the (101) twin boundary of TiSi2 (C54), in which the moving element changes", "Diffusion of B as an interstitial along grain boundaries of TiSi2 (C54), in which the boundary changes"], "method": "Plane-wave PAW r²SCAN, at a cutoff of 360 eV, with no spin–orbit coupling, zero-point energy, tunnelling or entropy. The periodic cell has 168 sites and one defect, 9.6 Å from its images. Its size is fixed, as are the atoms at its second boundary, 14.5 Å away. The perfect crystal's cell has 96 sites, and meshes that are about as dense. A learned potential proposed the defect's forms and the hops between them, some of several atoms at once, within about 4.5 Å of the boundary. An optimiser of ours then relaxed on r²SCAN's forces the forms that might be lowest, and the forms and saddles of the lowest routes, aiming at 0.03 eV/Å, on 6 k-points and with a Gaussian smearing of 0.25 eV. Those runs had no spin. Hops in which atoms pass from site to site in a ring round the cell, or that take an antisite about half its width from the rest of the defect, were left out. Each relaxed hop was traced from end to end, in steps that move no atom by more than about 1 Å, so a short one may have no points but its ends and its top. No frequencies were calculated. Each energy is a single point on 24 k-points, with a search for lower electronic states, extrapolated from a smearing of 0.15 eV. There the program solves a few k-points and interpolates to the rest, and the search's trials take a coarser mesh. The other methods are such single points on r²SCAN's deciding structures, on 24 k-points, scaled to their own volume of TiSi2: PBEsol (330 eV, lengths × 0.996) and RPBE (330 eV, lengths × 1.0114). Lengths, charges and moments are r²SCAN's. A route is a chain of hops that carries B on without end, at least partly along the named direction, and its migration barrier is its highest point over that defect's lowest form. Each migration barrier counts from the lowest state in its own cell, so where the boundary binds the mover it can have a higher one than the crystal and still carry more.", "known_errors": "In random cases without a gap, a second search, twice as hard and on another potential, changed the easiest direction's value by 0.03 eV on average (2% of the mean value), and by over 0.1 eV in 4 of 32, and the other direction's by 0.02 eV on average (1% of the mean value), and by over 0.1 eV in 3 of 32. In tests, mostly of metals' grain boundaries, a new search in a cell of about twice the area changed the easiest direction's value by 0.15 eV on average (8% of the mean value), and by over 0.1 eV in 7 of 12, and the other direction's by 0.13 eV on average (6% of the mean value), and by over 0.1 eV in 3 of 11. One ordered boundary or interface at 0 K isn't a real one, which is more disordered and has many routes.", "lab_check": "Too few measurements could be compared to pass or fail our migration barriers in conducting compounds. The mean error of r²SCAN was 1.56 eV for 3 loosely measured activation energies of guests in films of TiN (205% of their size, with all of ours too high). Such measurements disagree widely, and a film may have open gaps between its grains.", "clean_boundary": {"method": "r²SCAN", "crystal": "C54", "disorientation_deg": 58.59, "energy_J_m2": 0.306, "excess_volume_A": -0.12, "work_of_separation_J_m2": 3.55, "roomiest_hole_radius_A": 1.76, "roomiest_hole_radius_in_the_bulk_A": 1.74, "repeat_in_coincidence_cells": 1, "found_by": "A search of 928 trials on interatomic potentials, ranked by the learned PET-MAD, varied the grains' slide, the boundary's number of atoms and its repeat, at the crystal's composition. r²SCAN relaxed the lowest candidates, and this is the lowest of those that ended soundly, or the simplest that ties with it."}, "in_the_perfect_crystal": [{"defect": "B as an interstitial", "searched": {"PET-MAD": {"starts": 29, "forms": 2, "paths": 24}, "r²SCAN": {"forms": 1, "paths": 1}}, "forms": [{"form": "A", "B": {"neighbours_A": {"Si": [2.0, 2.0, 2.03, 2.03]}, "next_atom_beyond_those_A": 2.49, "Voronoi_volume_A3": 9.4, "Bader_charge_e": -2.35}, "over_the_lowest_form_eV": {"r²SCAN": 0.0}}], "main_hops": [{"hop": 1, "between_forms": ["A", "A"], "atoms_that_move_A": [["B", 2.4]], "B_at_the_top": {"neighbours_A": {"Si": [1.93, 2.02, 2.3], "Ti": [2.21]}, "next_atom_beyond_those_A": 2.56, "Voronoi_volume_A3": 11.2}, "top_over_its_two_ends_eV": {"r²SCAN": [1.71, 1.71]}, "top_over_the_lowest_form_eV": {"r²SCAN": 1.71}}], "lowest_route_in_any_direction": {"hops_in_a_repeat": 2, "repeat_A": 4.75, "highest_hop": 1, "migration_barrier_eV": {"r²SCAN": 1.71, "PBEsol": 1.75, "RPBE": 1.6}}}], "at_the_boundary": [{"defect": "B as an interstitial", "searched": {"PET-MAD": {"starts": 104, "forms": 13, "paths": 105}, "r²SCAN": {"forms": 7, "paths": 10, "further_tops_looked_at": 6}}, "forms": [{"form": "A", "B": {"height_A": 3.52, "neighbours_A": {"Si": [2.0, 2.01, 2.01, 2.03]}, "next_atom_beyond_those_A": 2.49, "Voronoi_volume_A3": 9.3, "Bader_charge_e": -2.38}, "over_the_lowest_form_eV": {"r²SCAN": 0.0}}, {"form": "B", "B": {"height_A": 4.69, "neighbours_A": {"Si": [1.99, 2.01, 2.02, 2.03]}, "next_atom_beyond_those_A": 2.48, "Voronoi_volume_A3": 9.3, "Bader_charge_e": -2.37}, "over_the_lowest_form_eV": {"r²SCAN": 0.03}}, {"form": "C", "B": {"height_A": 2.59, "neighbours_A": {"Si": [2.0, 2.01, 2.01, 2.01]}, "next_atom_beyond_those_A": 2.52, "Voronoi_volume_A3": 9.3, "Bader_charge_e": -2.4}, "over_the_lowest_form_eV": {"r²SCAN": 0.08}}, {"form": "D", "B": {"height_A": 1.5, "neighbours_A": {"Si": [1.99, 1.99, 2.02, 2.04]}, "next_atom_beyond_those_A": 2.48, "Voronoi_volume_A3": 9.3, "Bader_charge_e": -2.39}, "over_the_lowest_form_eV": {"r²SCAN": 0.2}}, {"form": "E", "B": {"height_A": 0.0, "neighbours_A": {"Si": [1.9, 1.91, 1.93], "Ti": [2.1, 2.1, 2.31]}, "next_atom_beyond_those_A": 3.29, "Voronoi_volume_A3": 8.5, "Bader_charge_e": -2.61}, "over_the_lowest_form_eV": {"r²SCAN": 0.42}}, {"form": "F", "B": {"height_A": 0.01, "neighbours_A": {"Si": [1.96, 1.99, 2.01]}, "next_atom_beyond_those_A": 2.5, "Voronoi_volume_A3": 9.8, "Bader_charge_e": -2.03}, "atoms_between_sites": ["B", "Si"], "over_the_lowest_form_eV": {"r²SCAN": 1.04}}], "main_hops": [{"hop": 1, "between_forms": ["A", "B"], "atoms_that_move_A": [["B", 2.38]], "B_at_the_top": {"height_A": 3.8, "neighbours_A": {"Si": [1.92, 2.02, 2.31], "Ti": [2.2]}, "next_atom_beyond_those_A": 2.6, "Voronoi_volume_A3": 11.1}, "top_over_its_two_ends_eV": {"r²SCAN": [1.69, 1.65]}, "top_over_the_lowest_form_eV": {"r²SCAN": 1.69}}, {"hop": 2, "between_forms": ["C", "D"], "atoms_that_move_A": [["B", 2.39]], "B_at_the_top": {"height_A": 1.78, "neighbours_A": {"Si": [1.93, 2.03, 2.34], "Ti": [2.19]}, "next_atom_beyond_those_A": 2.53, "Voronoi_volume_A3": 11.0}, "top_over_its_two_ends_eV": {"r²SCAN": [1.64, 1.52]}, "top_over_the_lowest_form_eV": {"r²SCAN": 1.72}}, {"hop": 3, "between_forms": ["F", "E"], "atoms_that_move_A": [["B", 2.0]], "B_at_the_top": {"height_A": 0.0, "neighbours_A": {"Si": [1.9, 1.98], "Ti": [2.3, 2.31]}, "next_atom_beyond_those_A": 2.68, "Voronoi_volume_A3": 11.2}, "top_over_its_two_ends_eV": {"r²SCAN": [0.73, 1.35]}, "top_over_the_lowest_form_eV": {"r²SCAN": 1.77}}, {"hop": 4, "between_forms": ["A", "B"], "atoms_that_move_A": [["B", 2.35]], "B_at_the_top": {"height_A": 3.75, "neighbours_A": {"Si": [1.92, 1.98, 2.31, 2.35], "Ti": [2.14]}, "next_atom_beyond_those_A": 2.74, "Voronoi_volume_A3": 10.6, "Bader_charge_e": -1.62}, "top_over_its_two_ends_eV": {"r²SCAN": [1.83, 1.8]}, "top_over_the_lowest_form_eV": {"r²SCAN": 1.83}}, {"hop": 5, "between_forms": ["D", "E"], "atoms_that_move_A": [["B", 2.8]], "B_at_the_top": {"height_A": 0.48, "neighbours_A": {"Si": [1.91, 2.12, 2.22], "Ti": [2.14]}, "next_atom_beyond_those_A": 2.51, "Voronoi_volume_A3": 10.9}, "top_over_its_two_ends_eV": {"r²SCAN": [1.77, 1.55]}, "top_over_the_lowest_form_eV": {"r²SCAN": 1.97}}], "lowest_route_along_[010]": {"hops_in_a_repeat": 10, "repeat_A": {"[010]": 16.46, "[-101]": 4.89}, "highest_hop": 5, "migration_barrier_eV": {"r²SCAN": 1.97, "PBEsol": 1.96, "RPBE": 1.8}}, "lowest_route_along_[-101]": {"hops_in_a_repeat": 4, "repeat_A": {"[010]": 0.0, "[-101]": 4.89}, "highest_hop": 4, "migration_barrier_eV": {"r²SCAN": 1.83, "PBEsol": 1.77, "RPBE": 1.69}}}], "result": {"in the perfect crystal": {"migration_barrier_eV": {"r²SCAN": 1.71, "PBEsol": 1.75, "RPBE": 1.6}}, "along [010]": {"migration_barrier_eV": {"r²SCAN": 1.97, "PBEsol": 1.96, "RPBE": 1.8}}, "along [-101]": {"migration_barrier_eV": {"r²SCAN": 1.83, "PBEsol": 1.77, "RPBE": 1.69}}, "segregation_energy_eV_negative_if_bound": {"r²SCAN": 0.22, "PBEsol": 0.2, "RPBE": 0.18}, "easiest_top_over_the_lowest_state_in_the_perfect_crystal_eV": {"r²SCAN": 2.05, "PBEsol": 1.97, "RPBE": 1.87}, "easiest_direction_less_the_perfect_crystal_eV": {"r²SCAN": 0.12, "PBEsol": 0.02, "RPBE": 0.09}, "agreement": "In r²SCAN and RPBE the migration barrier is higher along the boundary. In PBEsol the difference is within 0.05 eV of zero. They span 0.10 eV, or 83% of the largest.", "with_the_segregation_energy_counted": {"about": "That difference plus the segregation energy is the change in the activation energy of the flux that this defect carries, while it's dilute and in equilibrium with the perfect crystal. A strongly bound one soon fills its sites, and then gains less. Another defect may carry more.", "easiest_direction_less_the_perfect_crystal_eV": {"r²SCAN": 0.34, "PBEsol": 0.22, "RPBE": 0.27}, "agreement": "The methods agree on the sign. In r²SCAN, PBEsol and RPBE that flux has a higher activation energy along the boundary. They span 0.12 eV, or 35% of the largest."}, "log10_rates": {"about": "The common logarithm of (kT/h) exp(−E/kT), per second, with that migration barrier as E. The prefactor is assumed, and entropies and correlation are left out, so it may be off by a few powers of ten. It's for a defect that is already there.", "at_100_C": {"easiest direction": {"r²SCAN": -11.8, "PBEsol": -11.0, "RPBE": -9.9, "spread": 1.9}, "perfect crystal": {"r²SCAN": -10.2, "PBEsol": -10.7, "RPBE": -8.7, "spread": 2.0}}, "at_400_C": {"easiest direction": {"r²SCAN": -0.6, "PBEsol": -0.1, "RPBE": 0.5, "spread": 1.1}, "perfect crystal": {"r²SCAN": 0.3, "PBEsol": 0.0, "RPBE": 1.2, "spread": 1.2}}}}, "structures": {"of": "B as an interstitial, at the boundary, relaxed in r²SCAN", "cell_A": [[8.228, 4.885, 0.0], [-8.228, 4.885, 0.0], [0.0, 0.0, 28.9399]], "boundary_at_z_A": 14.47, "symbols": "Si Si Si Si Ti Ti Ti Ti Ti Ti Si Si Si Si Ti Ti Ti Ti Ti Ti Si Si Si Si Si Si Si Si Ti Ti Ti Ti Si Si Si Si Si Si Si Si Ti Ti Ti Ti Si Si Si Si Si Si Si Si Ti Ti Si Si Si Si Ti Ti Ti Ti Si Si Si Si Si Si Si Si Ti Ti Ti Ti Si Si Si Si Si Si Si Si Ti Ti Ti Ti Si Si Si Si Si Si Si Si Si Si Si Si Si Si Si Si Ti Ti Ti Ti Si Si Si Si Si Si Si Si Ti Ti Ti Ti Si Si Si Si Si Si Si Si Ti Ti Si Si Si Si Ti Ti Ti Ti Si Si Si Si Si Si Si Si Ti Ti Ti Ti Si Si Si Si Si Si Si Si Ti Ti Ti Ti Si Si Si Si Si Si Si Si B", "lowest_form_A": [[2.46, 2.66, 0.0], [7.82, 2.87, 0.0], [4.52, 0.43, 0.0], [1.66, 0.22, 0.0], [5.16, 2.87, 0.0], [7.18, 0.42, 0.0], [1.04, 1.7, 1.98], [3.08, 4.14, 1.98], [1.04, 1.7, 26.96], [3.08, 4.14, 26.96], [2.46, 7.55, 0.0], [7.82, 7.75, 0.0], [4.52, 5.31, 0.0], [1.66, 5.1, 0.0], [5.16, 7.75, 0.0], [7.18, 5.31, 0.0], [1.04, 6.58, 1.98], [3.08, 9.02, 1.98], [1.04, 6.58, 26.96], [3.08, 9.02, 26.96], [0.29, 4.13, 2.03], [3.82, 1.69, 2.04], [5.88, 4.15, 2.07], [6.47, 1.7, 2.07], [1.77, 2.95, 4.09], [2.36, 0.51, 4.09], [4.42, 2.98, 4.12], [7.93, 0.54, 4.12], [5.15, 0.54, 4.13], [7.2, 2.98, 4.13], [3.09, 1.8, 6.17], [1.04, 4.24, 6.17], [0.32, 1.8, 6.17], [3.82, 4.23, 6.19], [6.48, 4.26, 6.2], [5.87, 1.82, 6.2], [2.36, 3.08, 8.24], [1.76, 0.63, 8.24], [7.94, 3.08, 8.25], [4.46, 0.62, 8.22], [5.16, 3.08, 8.34], [7.22, 0.63, 8.25], [3.15, 4.33, 10.35], [1.03, 1.91, 10.34], [0.34, 4.35, 10.33], [3.65, 1.81, 10.17], [6.67, 1.76, 10.34], [5.99, 4.62, 10.28], [2.34, 0.74, 12.4], [1.75, 3.18, 12.41], [7.96, 0.76, 12.44], [4.26, 3.27, 12.71], [7.14, 3.2, 12.42], [5.16, 0.81, 12.41], [5.8, 2.19, 14.49], [0.38, 2.04, 14.48], [3.66, 4.53, 14.62], [6.56, 4.65, 14.47], [3.05, 2.04, 14.5], [1.02, 4.49, 14.47], [7.17, 3.21, 16.48], [5.14, 0.76, 16.49], [7.92, 0.77, 16.52], [4.4, 3.2, 16.56], [2.34, 0.77, 16.56], [1.74, 3.22, 16.55], [6.45, 1.95, 18.59], [5.86, 4.39, 18.59], [3.79, 1.92, 18.63], [0.29, 4.37, 18.61], [3.07, 4.37, 18.62], [1.01, 1.93, 18.61], [5.13, 3.1, 20.66], [7.19, 0.66, 20.66], [7.91, 3.1, 20.68], [4.42, 0.65, 20.68], [1.74, 0.64, 20.69], [2.35, 3.08, 20.69], [5.86, 1.83, 22.74], [6.47, 4.27, 22.74], [3.8, 4.25, 22.75], [0.3, 1.81, 22.75], [1.02, 4.25, 22.77], [3.08, 1.81, 22.77], [5.14, 0.54, 24.82], [7.19, 2.99, 24.81], [7.92, 0.55, 24.82], [4.42, 2.99, 24.82], [1.76, 2.96, 24.85], [2.35, 0.52, 24.85], [5.87, 4.15, 26.87], [6.47, 1.71, 26.87], [0.29, 4.14, 26.9], [3.82, 1.69, 26.9], [0.29, 9.02, 2.04], [3.82, 6.58, 2.04], [5.88, 9.03, 2.06], [6.47, 6.59, 2.06], [1.77, 7.84, 4.09], [2.36, 5.4, 4.09], [4.43, 7.86, 4.12], [7.92, 5.42, 4.12], [5.15, 5.42, 4.13], [7.2, 7.86, 4.12], [3.1, 6.68, 6.17], [1.03, 9.13, 6.17], [0.32, 6.68, 6.18], [3.8, 9.12, 6.17], [6.48, 9.14, 6.18], [5.88, 6.7, 6.19], [2.37, 7.96, 8.24], [1.78, 5.52, 8.26], [7.94, 7.97, 8.25], [4.43, 5.53, 8.25], [5.15, 7.96, 8.27], [7.22, 5.54, 8.28], [3.08, 9.21, 10.33], [1.06, 6.8, 10.33], [0.31, 9.23, 10.33], [3.84, 6.78, 10.33], [6.52, 6.94, 10.34], [5.82, 9.26, 10.34], [2.37, 5.63, 12.41], [1.75, 8.07, 12.41], [7.94, 5.65, 12.44], [4.4, 8.11, 12.43], [7.18, 8.1, 12.48], [5.16, 5.67, 12.49], [5.76, 7.11, 14.48], [0.37, 6.94, 14.48], [3.72, 9.38, 14.48], [6.53, 9.56, 14.46], [3.05, 6.94, 14.48], [1.04, 9.37, 14.47], [7.17, 8.1, 16.46], [5.14, 5.65, 16.48], [7.92, 5.65, 16.52], [4.39, 8.09, 16.52], [2.32, 5.67, 16.57], [1.74, 8.1, 16.55], [6.46, 6.84, 18.58], [5.86, 9.28, 18.59], [3.8, 6.81, 18.61], [0.29, 9.25, 18.61], [3.07, 9.25, 18.61], [1.01, 6.81, 18.61], [5.13, 7.98, 20.66], [7.19, 5.54, 20.66], [7.91, 7.98, 20.68], [4.41, 5.54, 20.68], [1.74, 5.52, 20.69], [2.35, 7.97, 20.69], [5.86, 6.71, 22.74], [6.47, 9.15, 22.74], [3.8, 9.14, 22.75], [0.3, 6.7, 22.75], [1.02, 9.14, 22.77], [3.08, 6.7, 22.77], [5.14, 5.43, 24.82], [7.19, 7.87, 24.81], [7.92, 5.43, 24.82], [4.42, 7.87, 24.82], [1.76, 7.84, 24.85], [2.35, 5.4, 24.85], [5.87, 9.03, 26.87], [6.47, 6.59, 26.87], [0.29, 9.02, 26.9], [3.82, 6.58, 26.9], [5.15, 2.93, 10.95]], "top_of_the_easiest_route_A": [[2.46, 2.66, 0.0], [7.82, 2.87, 0.0], [4.52, 0.43, 0.0], [1.66, 0.22, 0.0], [5.16, 2.87, 0.0], [7.18, 0.42, 0.0], [1.04, 1.7, 1.98], [3.08, 4.14, 1.98], [1.04, 1.7, 26.96], [3.08, 4.14, 26.96], [2.46, 7.55, 0.0], [7.82, 7.75, 0.0], [4.52, 5.31, 0.0], [1.66, 5.1, 0.0], [5.16, 7.75, 0.0], [7.18, 5.31, 0.0], [1.04, 6.58, 1.98], [3.08, 9.02, 1.98], [1.04, 6.58, 26.96], [3.08, 9.02, 26.96], [0.29, 4.14, 2.03], [3.83, 1.69, 2.03], [5.88, 4.15, 2.07], [6.46, 1.71, 2.07], [1.76, 2.96, 4.09], [2.35, 0.52, 4.09], [4.41, 2.98, 4.12], [7.92, 0.55, 4.11], [5.14, 0.54, 4.13], [7.19, 2.99, 4.13], [3.07, 1.81, 6.18], [1.0, 4.27, 6.15], [0.28, 1.82, 6.17], [3.8, 4.25, 6.18], [6.49, 4.28, 6.2], [5.88, 1.86, 6.19], [2.21, 3.23, 8.14], [1.68, 0.64, 8.25], [7.97, 3.1, 8.24], [4.5, 0.56, 8.1], [5.15, 3.04, 8.37], [7.22, 0.66, 8.27], [3.09, 4.36, 10.32], [0.93, 1.92, 10.34], [0.29, 4.38, 10.34], [3.27, 1.9, 9.72], [6.75, 2.09, 10.3], [5.89, 4.43, 10.39], [2.33, 0.72, 12.42], [1.8, 3.18, 12.38], [7.98, 0.76, 12.47], [4.39, 3.11, 12.4], [7.24, 3.2, 12.52], [5.2, 0.68, 12.63], [5.8, 2.25, 14.5], [0.42, 2.02, 14.48], [3.74, 4.44, 14.48], [6.59, 4.67, 14.49], [3.09, 2.01, 14.47], [1.08, 4.45, 14.47], [7.21, 3.19, 16.47], [5.17, 0.74, 16.45], [7.96, 0.74, 16.53], [4.42, 3.19, 16.53], [2.37, 0.73, 16.55], [1.77, 3.18, 16.55], [6.48, 1.92, 18.58], [5.89, 4.37, 18.58], [3.82, 1.9, 18.61], [0.32, 4.34, 18.61], [3.1, 4.34, 18.61], [1.04, 1.9, 18.61], [5.15, 3.08, 20.66], [7.21, 0.64, 20.66], [7.93, 3.08, 20.68], [4.44, 0.64, 20.68], [1.76, 0.62, 20.69], [2.37, 3.06, 20.69], [5.87, 1.82, 22.74], [6.48, 4.26, 22.74], [3.81, 4.24, 22.75], [0.32, 1.8, 22.75], [1.03, 4.24, 22.77], [3.09, 1.8, 22.77], [5.15, 0.54, 24.81], [7.2, 2.98, 24.81], [7.92, 0.54, 24.81], [4.42, 2.98, 24.82], [1.76, 2.95, 24.85], [2.36, 0.51, 24.85], [5.87, 4.15, 26.87], [6.47, 1.7, 26.87], [0.29, 4.14, 26.9], [3.82, 1.69, 26.9], [0.29, 9.02, 2.03], [3.82, 6.58, 2.03], [5.88, 9.04, 2.06], [6.47, 6.59, 2.07], [1.76, 7.84, 4.09], [2.35, 5.4, 4.09], [4.42, 7.86, 4.1], [7.92, 5.43, 4.12], [5.14, 5.42, 4.13], [7.19, 7.87, 4.13], [3.09, 6.69, 6.17], [1.03, 9.14, 6.17], [0.3, 6.7, 6.17], [3.77, 9.12, 6.14], [6.46, 9.16, 6.19], [5.86, 6.72, 6.2], [2.4, 8.0, 8.26], [1.75, 5.6, 8.24], [7.88, 7.98, 8.26], [4.42, 5.51, 8.26], [5.14, 7.96, 8.3], [7.2, 5.54, 8.3], [3.16, 9.27, 10.35], [1.07, 6.8, 10.35], [0.34, 9.23, 10.36], [3.83, 6.79, 10.35], [6.45, 6.82, 10.38], [5.9, 9.28, 10.39], [2.38, 5.62, 12.41], [1.79, 8.05, 12.42], [7.94, 5.64, 12.45], [4.42, 8.05, 12.45], [7.2, 8.09, 12.48], [5.16, 5.6, 12.5], [5.8, 7.09, 14.48], [0.44, 6.9, 14.5], [3.7, 9.32, 14.51], [6.63, 9.52, 14.52], [3.1, 6.89, 14.48], [1.06, 9.35, 14.47], [7.21, 8.06, 16.49], [5.17, 5.63, 16.47], [7.96, 5.63, 16.52], [4.42, 8.07, 16.53], [2.38, 5.62, 16.55], [1.78, 8.06, 16.55], [6.48, 6.81, 18.58], [5.89, 9.26, 18.58], [3.82, 6.78, 18.61], [0.32, 9.23, 18.61], [3.1, 9.23, 18.61], [1.04, 6.79, 18.61], [5.15, 7.97, 20.66], [7.21, 5.52, 20.66], [7.93, 7.96, 20.68], [4.44, 5.52, 20.68], [1.76, 5.51, 20.69], [2.37, 7.95, 20.69], [5.87, 6.7, 22.74], [6.48, 9.14, 22.74], [3.81, 9.13, 22.75], [0.32, 6.68, 22.75], [1.03, 9.12, 22.77], [3.09, 6.68, 22.77], [5.15, 5.42, 24.81], [7.2, 7.86, 24.81], [7.92, 5.42, 24.81], [4.42, 7.86, 24.82], [1.76, 7.84, 24.85], [2.36, 5.39, 24.85], [5.87, 9.03, 26.87], [6.47, 6.59, 26.87], [0.29, 9.02, 26.9], [3.82, 6.58, 26.9], [4.88, 1.6, 10.72]]}, "run_times": ["search for forms and paths on the learned potential PET-MAD (169 atoms): 3,053 s on 16 vCPUs (AMD EPYC).", "r²SCAN relaxations of forms, paths and saddles in the DFT code, 9 runs (169 atoms): 18 to 82 s each on one H100.", "force constants on the learned potential PET-MAD, from which DFT's optimiser starts, 7 runs (169 atoms): 51 to 256 s each on 8 vCPUs (AMD EPYC).", "search for forms and paths on the learned potential PET-MAD, 8 runs (97 to 169 atoms): 2 to 692 s each on 8 vCPUs (AMD EPYC, Intel Xeon).", "r²SCAN single point, with a search for lower electronic states, in the DFT code, 11 runs (169 atoms): 30 to 39 s each on one H100.", "PBEsol stresses of the perfect crystal, for its lattice, in the DFT code (6 atoms): 76 s on 16 vCPUs (AMD EPYC).", "PBEsol single point, with a search for lower electronic states, in the DFT code, 4 runs (169 atoms): 20 to 27 s each on one H100.", "RPBE stresses of the perfect crystal, for its lattice, in the DFT code (6 atoms): 59 s on 16 vCPUs (AMD EPYC).", "RPBE single point, with a search for lower electronic states, in the DFT code, 4 runs (169 atoms): 19 to 29 s each on one H100.", "r²SCAN single point, with a search for lower electronic states, in the DFT code (168 atoms): 27 s on one H200.", "PBEsol single point, with a search for lower electronic states, in the DFT code (168 atoms): 18 s on one H200.", "RPBE single point, with a search for lower electronic states, in the DFT code (168 atoms): 17 s on one H200.", "r²SCAN relaxations of forms, paths and saddles in the DFT code, 2 runs (97 atoms): 172 to 320 s each on 8 vCPUs (AMD EPYC 9755).", "r²SCAN single point, with a search for lower electronic states, in the DFT code, 3 runs (96 to 97 atoms): 278 to 423 s each on 8 vCPUs (AMD EPYC, AMD EPYC 9755).", "PBEsol single point, with a search for lower electronic states, in the DFT code, 3 runs (96 to 97 atoms): 115 to 195 s each on 8 vCPUs (AMD EPYC, AMD EPYC 9755).", "RPBE single point, with a search for lower electronic states, in the DFT code, 3 runs (96 to 97 atoms): 99 to 142 s each on 8 vCPUs (AMD EPYC, AMD EPYC 9755)."]}